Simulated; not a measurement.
{"formula": "MgI2·H2O", "space_group": "Pnma", "property": "Bader charges", "method": {"name": "r²SCAN+rVV10, with Bader's analysis of the density", "program": "our DFT code", "known_error": "In our tests on over 100 crystals, our DFT code's and VASP's mean charges of an element differed by 0.01 e in the median, and by about 0.3 e at most, in perchlorates, where our DFT code's match a calculation with all the electrons."}, "notes": ["A Bader charge is not an oxidation state: in a salt it's usually smaller, and in an alloy it also counts how the atoms share the space.", "Our own script averages the atoms' charges, and gives any maximum of the density on a bond between two like atoms of a non-metal or metalloid to those atoms.", "The values leave out spin–orbit coupling.", "The remaining notes are on the crystal's structure and ground state.", "The gap in r²SCAN+rVV10 is typically 20 to 30% too narrow, by our tests.", "With spin–orbit coupling a gap in r²SCAN+rVV10 is usually too narrow, so it needn't be nearer the real one than the gap without."], "structure": {"cell": {"a": 9.899, "b": 4.19, "c": 12.333}, "sites": [["Mg", "4c", 0.185, 0.25, 0.0287], ["O", "4c", 0.3156, 0.25, 0.153], ["H", "4c", 0.2925, 0.25, 0.2299], ["H", "4c", 0.4134, 0.25, 0.1462], ["I", "4c", 0.1695, 0.25, 0.4163], ["I", "4c", 0.4759, 0.25, 0.6406]], "relaxed_in": "r²SCAN+rVV10", "starting_structure": "a guess, made by putting other elements into another crystal's structure, and relaxing or resizing it with learned potentials"}, "values": {"mean_charges_e": {"Mg": 1.71, "O": -1.32, "H": 0.61, "I": -0.81}, "mean_basin_volumes_Å3": {"Mg": 6.1, "O": 19.5, "H": 2.4, "I": 48.5}}, "ground_state": {"method": "r²SCAN+rVV10", "program": "our DFT code", "energy_above_hull_meV_per_atom": 0, "magnetic_order": "none"}, "run_times": {"this_property": ["Our DFT code, r²SCAN+rVV10 single point with Bader charges (24 atoms, 84 k-points): 9 s on 16 vCPUs (AMD EPYC)."]}}